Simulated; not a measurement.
{"material": "Fd-3m Si(100) on Pna2₁ BiInO₃(110)", "family": "junctions of semiconductors and insulators", "design": {"substrate": "BiInO3", "film": "Si", "fit": 1}, "method": "One abrupt interface between two stoichiometric slabs in vacuum, at 0 K, with the film strained to the substrate. Indices are on the axes of each space group's standard setting. Each crystal was relaxed beforehand in r²SCAN+rVV10 in VASP. The learned potential PET-MAD ranked its faces and endings, and with D3 chose the arrangement, and but for magnetic metals and some other magnets set the film's thinning and inner displacements and each slab's far face, which DFT holds as they are. r²SCAN+rVV10 in our DFT code (PAW, 480 eV, dipole correction) relaxed up to 6 Å on each side of the interface, and the same atoms of each slab alone, for up to three pairs of endings. The values are those of the pair with the highest work of separation less the cost of its two cuts, which is the potential's less what the bare slabs gain in DFT. Band edges are those of the unstrained bulk crystals in HSE06, plus any spin–orbit shift, lined up by the atoms' potentials in each slab's middle, and followed to the interface along any field there. The spin–orbit shifts of BiInO₃ are HSE06's own, on that build. They're how far the whole zone's edges move, against the mean potential, when the coupling is turned on.", "check_against_measurements": {"summary": "The valence offsets were compared with published measurements on 103 pairs, whatever face was measured, and the conduction offsets on 40, many of them derived from measured gaps. They were 0.91 and 0.93 eV off (root mean square). Half of the valence offsets were within 0.38 eV, but 19 missed by over 1 eV, and the worst by 3.9 eV. Sorted afterwards, those with a face that is said to be made neutral by a partly filled plane, or with a warning of a field, did no better than predicting no change, and those with a gap of over 6 eV were about 1.2 eV off. The work and the dipole are unchecked. About a fifth of the library was added after this comparison: most of its magnets, ordered alloys and semimetals, every crystal of over 24 atoms, and those with Pr, Nd or a noble gas.", "properties": {"valence offset": {"bar": "missed, with a mean error in a change of 0.92 eV, against a bar of 0.35 and 1.76 for predicting no change", "least_change_taken_as_resolved": "0.95 eV"}, "conduction offset": {"bar": "missed, with a mean error in a change of 0.70 eV, against a bar of 0.35 and 1.42 for predicting no change", "least_change_taken_as_resolved": "0.95 eV"}}}, "known_limit": "Our DFT code often warns that a k-mesh, which is shifted off Γ, lacks the crystal's symmetry. For 107 bulk crystals with that warning, the HSE06 gaps were within 0.1 eV of VASP's. Its effect on the slabs is untested.", "warnings": ["Nothing tests how far the two crystals would react in time, or whether this interface could be grown. Other faces, endings or oxygen contents can give very different values."], "caution": "Some of these results are doubtful; see the notes after them.", "substrate": {"formula": "BiInO3", "space_group": "Pna2_1", "lattice_lengths_A": [5.972, 5.618, 8.322], "face": "(110)", "cells_in_the_ending": 1, "outer_planes_before_relaxing": "Bi₂O₂, O₂ at 1.4 Å, O₂ at 1.7 Å, In₄O at 2.1 Å (the cut goes through a plane of Bi₄O₄, and leaves it partly filled, with Bi₂O₂)", "on_the_relaxed_bare_face": "each element's outermost atom lies at a depth of 0.0 Å for O, 0.0 Å for Bi and 1.9 Å for In", "hse06_gap_eV": 3.68, "r2scan_rvv10_gap_without_spin_orbit_coupling_eV": 3.42, "spin_orbit_coupling_included": true, "bare_ionisation_energy_eV": 5.93, "bare_electron_affinity_eV": 2.25}, "film": {"formula": "Si", "space_group": "Fd-3m", "lattice_lengths_A": [5.431, 5.431, 5.431], "face": "(100)", "cells_in_the_ending": 1, "outer_planes_before_relaxing": "Si, Si at 1.4 Å, Si at 2.7 Å", "note": "The lattice lengths are the unstrained crystal's, and the bare levels the strained film's.", "hse06_gap_eV": 1.12, "r2scan_rvv10_gap_without_spin_orbit_coupling_eV": 0.72, "spin_orbit_coupling_included": false, "bare_ionisation_energy_eV": 5.11, "bare_electron_affinity_eV": 3.99}, "fit": "5 cells of Si(100) on 1 of BiInO₃(110), with [031] along [1-10], in 68.2 Å² and 195 atoms; the film is strained by −3.1% and −4.5% in the plane and +3.3% along its normal", "values": {"valence_offset_eV": 1.48, "conduction_offset_eV": -1.08, "work_of_separation_J_per_m2": 1.51, "shortest_distance_across_A": 1.61, "interface_dipole_eV": 0.65, "alignment": "straddling (type I), with the lower conduction edge in Si and the higher valence edge in Si"}, "standard_errors": {"work_of_separation_J_per_m2": 0.03, "valence_offset_eV": 0.14, "conduction_offset_eV": 0.14, "interface_dipole_eV": 0.24, "shortest_distance_across_A": 0.01}, "definitions": {"valence_offset_eV": "The film's valence edge less the substrate's.", "conduction_offset_eV": "The film's conduction edge less the substrate's.", "work_of_separation_J_per_m2": "The energy to part the interface into two relaxed slabs, with the film still strained.", "shortest_distance_across_A": "The shortest distance between an atom of the substrate and one of the film.", "interface_dipole_eV": "How far joining raises the film's levels against the substrate's, from where a common vacuum level puts them.", "standard_errors": "Rough allowances for tied endings, a field in a slab, charge in r²SCAN's bands or a semimetal's gap on the k-mesh. They aren't statistical, and leave out the method's own error."}, "search": ["the learned potential PET-MAD, with D3's dispersion, relaxed 48 placings of 3 pairs of endings, and has a work of separation of 1.56 J/m² for this one", "BiInO₃ ends, before relaxing and in one cell of its face, in Bi₂O₂, O₂ at 1.4 Å, O₂ at 1.7 Å, In₄O at 2.1 Å (the cut goes through a plane of Bi₄O₄, and leaves it partly filled, with Bi₂O₂)", "Si ends, before relaxing and in one cell of its face, in Si, Si at 1.4 Å, Si at 2.7 Å", "the far face of Si, away from the interface, is capped with hydrogen, which the count of atoms includes"], "other_endings": ["in the same DFT with BiInO₃ ending in BiO₂, Bi at 0.5 Å, O₂ at 1.6 Å, O₂ at 1.9 Å (the cut goes through a plane of Bi₂O₄, and leaves it partly filled, with BiO₂), which ranks 0.01 J/m² behind: valence offset +1.21 eV, conduction offset −1.36 eV, dipole +0.17 eV and work of separation 1.53 J/m², with a bare ionisation energy of 6.15 eV for BiInO₃ and Si–O nearest across (its joined cell's furthest atom, of O, moved 0.90 Å; less sure, for states deep in a bare slab's gap, a rearranged bare slab and the start of a reaction or of mixing)", "in the same DFT with BiInO₃ ending in another arrangement of the same planes, which ranks 0.06 J/m² behind: valence offset +1.62 eV, conduction offset −0.94 eV, dipole +0.48 eV and work of separation 1.57 J/m², with a bare ionisation energy of 6.25 eV for BiInO₃ and Si–O nearest across (its joined cell's furthest atom, of Si, moved 0.80 Å; less sure, for states deep in a bare slab's gap, a rearranged bare slab and the start of a reaction or of mixing)", "another pair of endings ties with the first, in this ranking or in the potential's alone, so its values could have come first"], "bonding": "shortest distance across 1.61 Å (Si–O, the film's atom first); contacts within 1.17 times their covalent radii and 0.7 Å of both atoms' shortest: Si–O 2.9 per nm² at 1.61–1.62 Å, Si–Bi 2.9 per nm² at 2.73–3.00 Å", "structure": {"cell_A": [[8.199, 0.0, 0.0], [0.0, 8.322, 0.0], [0.0, 0.0, 60.48]], "symbols": "O O Bi Bi O O O O In In In In O O O O Bi Bi O O O O Bi Bi O O O O In In In In O O O O Bi Bi O O O O Bi Bi O O O O In In In In O O O O Bi Bi O O O O Bi Bi O O O O In In In In O O O O Bi Bi O O O O Bi Bi O O O O In In In In O O O O Bi Bi O O Si Si Si Si Si Si Si Si Si Si Si Si Si Si Si Si Si H H Si Si Si Si Si Si Si Si Si Si Si Si Si Si Si Si Si H H Si Si Si Si Si Si Si Si Si Si Si Si Si Si Si Si Si H H Si Si Si Si Si Si Si Si Si Si Si Si Si Si Si Si Si H H Si Si Si Si Si Si Si Si Si Si Si Si Si Si Si Si Si H H", "substrate_atoms": 100, "positions_from_the_learned_potential_A": [[3.09, 5.42, 7.35], [2.35, 2.66, 7.54], [1.26, 4.36, 7.36], [4.95, 4.16, 7.67], [5.38, 6.03, 8.57], [7.08, 3.83, 8.57], [5.21, 1.3, 9.11], [2.62, 8.1, 9.37], [3.25, 6.17, 9.32], [7.19, 1.91, 9.42], [7.24, 5.92, 9.48], [3.1, 1.83, 9.28], [3.98, 3.89, 9.56], [1.12, 5.33, 9.35], [7.49, 8.0, 9.93], [0.99, 1.92, 10.1], [1.2, 8.31, 11.09], [5.25, 0.14, 11.09], [6.73, 5.25, 11.42], [6.45, 1.98, 11.45], [3.69, 6.0, 11.41], [3.46, 1.42, 11.46], [4.79, 4.1, 11.68], [0.74, 4.08, 11.81], [0.89, 6.05, 12.73], [2.62, 3.88, 12.92], [0.85, 1.2, 13.07], [6.38, 8.03, 13.2], [7.02, 6.02, 13.48], [2.92, 1.86, 13.48], [2.93, 6.02, 13.48], [7.02, 1.86, 13.48], [7.67, 3.87, 13.76], [4.99, 5.37, 13.89], [3.16, 8.03, 14.14], [4.95, 1.94, 14.2], [5.1, 8.31, 15.28], [1.01, 8.31, 15.29], [2.39, 5.37, 15.48], [2.08, 1.94, 15.51], [7.62, 6.1, 15.54], [7.3, 1.2, 15.57], [0.49, 4.15, 15.76], [4.6, 4.15, 15.77], [4.75, 6.1, 16.85], [6.54, 3.87, 16.91], [4.7, 1.2, 17.16], [2.03, 8.03, 17.29], [2.67, 6.02, 17.57], [6.77, 1.86, 17.57], [6.78, 6.02, 17.57], [2.67, 1.86, 17.57], [3.32, 3.87, 17.85], [0.64, 5.37, 17.98], [7.01, 8.03, 18.23], [0.6, 1.94, 18.29], [0.75, 8.31, 19.37], [4.86, 8.31, 19.38], [6.24, 5.37, 19.57], [5.93, 1.94, 19.6], [3.27, 6.1, 19.64], [2.95, 1.2, 19.66], [4.34, 4.15, 19.85], [0.25, 4.15, 19.86], [0.4, 6.1, 20.94], [2.19, 3.87, 21.0], [0.35, 1.2, 21.26], [5.88, 8.03, 21.39], [6.52, 6.02, 21.66], [2.42, 1.86, 21.66], [2.43, 6.02, 21.66], [6.52, 1.86, 21.67], [7.17, 3.87, 21.94], [4.49, 5.37, 22.07], [2.62, 8.05, 22.32], [4.44, 1.91, 22.33], [4.58, 0.03, 23.46], [0.59, 0.02, 23.5], [1.9, 5.43, 23.65], [1.59, 1.96, 23.7], [7.15, 6.11, 23.71], [6.75, 1.14, 23.69], [0.08, 4.18, 23.88], [4.02, 4.11, 24.03], [4.27, 6.02, 25.13], [6.09, 3.89, 25.13], [4.22, 1.45, 25.21], [1.76, 8.01, 25.57], [2.3, 5.93, 25.96], [6.26, 1.88, 25.62], [6.29, 5.92, 25.69], [2.18, 1.89, 25.85], [2.63, 3.89, 25.82], [0.13, 5.89, 26.36], [6.32, 7.85, 26.55], [0.0, 1.57, 26.21], [0.27, 7.95, 27.23], [5.13, 0.64, 28.11], [2.53, 6.6, 28.04], [2.13, 1.68, 28.0], [6.69, 0.77, 51.73], [0.29, 1.3, 50.39], [7.66, 2.97, 49.0], [6.01, 2.17, 47.6], [6.83, 0.5, 46.21], [0.27, 1.33, 44.8], [7.65, 3.0, 43.4], [6.01, 2.17, 41.99], [6.83, 0.5, 40.59], [0.27, 1.33, 39.18], [7.65, 3.0, 37.79], [6.01, 2.17, 36.38], [6.83, 0.5, 34.98], [0.28, 1.3, 33.6], [7.71, 3.05, 32.28], [6.03, 2.41, 30.85], [7.31, 0.87, 29.69], [6.93, 0.33, 53.13], [6.02, 2.09, 51.92], [0.14, 5.77, 51.73], [1.93, 6.3, 50.39], [1.1, 7.97, 49.0], [7.65, 7.16, 47.6], [0.27, 5.49, 46.21], [1.91, 6.33, 44.8], [1.09, 7.99, 43.4], [7.65, 7.16, 41.99], [0.27, 5.49, 40.59], [1.91, 6.33, 39.18], [1.09, 7.99, 37.79], [7.65, 7.16, 36.38], [0.27, 5.49, 34.98], [1.95, 6.23, 33.58], [1.11, 7.9, 32.27], [7.62, 7.2, 30.84], [7.67, 5.15, 29.73], [0.38, 5.32, 53.13], [7.66, 7.08, 51.92], [3.41, 7.43, 51.73], [5.21, 7.96, 50.39], [4.38, 1.31, 49.0], [2.73, 0.5, 47.6], [3.55, 7.16, 46.21], [5.19, 7.99, 44.8], [4.37, 1.33, 43.4], [2.73, 0.5, 41.99], [3.55, 7.16, 40.59], [5.19, 7.99, 39.18], [4.37, 1.33, 37.79], [2.73, 0.5, 36.38], [3.55, 7.16, 34.98], [5.16, 8.05, 33.57], [4.34, 1.36, 32.11], [2.66, 0.4, 30.78], [3.48, 7.1, 29.24], [3.66, 6.99, 53.13], [2.74, 0.42, 51.92], [5.05, 4.1, 51.73], [6.85, 4.63, 50.39], [6.02, 6.3, 49.0], [4.37, 5.5, 47.6], [5.19, 3.83, 46.21], [6.83, 4.66, 44.8], [6.01, 6.33, 43.4], [4.37, 5.49, 41.99], [5.19, 3.83, 40.59], [6.83, 4.66, 39.18], [6.01, 6.33, 37.79], [4.37, 5.49, 36.38], [5.19, 3.83, 34.98], [6.81, 4.72, 33.59], [5.93, 6.38, 32.19], [4.45, 5.47, 30.61], [5.65, 4.05, 29.15], [5.3, 3.66, 53.13], [4.38, 5.42, 51.92], [1.77, 2.44, 51.73], [3.57, 2.97, 50.39], [2.74, 4.64, 49.0], [1.09, 3.83, 47.6], [1.91, 2.17, 46.21], [3.55, 3.0, 44.8], [2.73, 4.66, 43.4], [1.09, 3.83, 41.99], [1.91, 2.17, 40.59], [3.55, 3.0, 39.18], [2.73, 4.66, 37.79], [1.09, 3.83, 36.38], [1.91, 2.17, 34.98], [3.53, 3.01, 33.53], [2.77, 4.65, 32.04], [1.07, 3.78, 30.68], [1.4, 1.81, 29.42], [2.02, 1.99, 53.13], [1.1, 3.75, 51.92]], "relaxed_positions_A": [[3.09, 5.42, 7.35], [2.35, 2.66, 7.54], [1.26, 4.36, 7.36], [4.95, 4.16, 7.67], [5.38, 6.03, 8.57], [7.08, 3.83, 8.57], [5.21, 1.3, 9.11], [2.62, 8.1, 9.37], [3.25, 6.17, 9.32], [7.19, 1.91, 9.42], [7.24, 5.92, 9.48], [3.1, 1.83, 9.28], [3.98, 3.89, 9.56], [1.12, 5.33, 9.35], [7.49, 8.0, 9.93], [0.99, 1.92, 10.1], [1.2, 8.31, 11.09], [5.25, 0.14, 11.09], [6.73, 5.25, 11.42], [6.45, 1.98, 11.45], [3.69, 6.0, 11.41], [3.46, 1.42, 11.46], [4.79, 4.1, 11.68], [0.74, 4.08, 11.81], [0.89, 6.05, 12.73], [2.62, 3.88, 12.92], [0.85, 1.2, 13.07], [6.38, 8.03, 13.2], [7.02, 6.02, 13.48], [2.92, 1.86, 13.48], [2.93, 6.02, 13.48], [7.02, 1.86, 13.48], [7.67, 3.87, 13.76], [4.99, 5.37, 13.89], [3.16, 8.03, 14.14], [4.95, 1.94, 14.2], [5.1, 8.31, 15.28], [1.01, 8.31, 15.29], [2.39, 5.37, 15.48], [2.08, 1.94, 15.51], [7.62, 6.1, 15.54], [7.3, 1.2, 15.57], [0.49, 4.15, 15.76], [4.6, 4.15, 15.77], [4.75, 6.1, 16.85], [6.54, 3.87, 16.91], [4.7, 1.2, 17.16], [2.03, 8.03, 17.29], [2.67, 6.02, 17.57], [6.77, 1.86, 17.57], [6.78, 6.02, 17.57], [2.67, 1.86, 17.57], [3.32, 3.87, 17.85], [0.64, 5.37, 17.98], [7.01, 8.03, 18.23], [0.6, 1.94, 18.29], [0.75, 8.31, 19.37], [4.86, 8.31, 19.38], [6.24, 5.37, 19.57], [5.93, 1.94, 19.6], [3.27, 6.1, 19.64], [2.95, 1.2, 19.66], [4.34, 4.15, 19.85], [0.25, 4.15, 19.86], [0.4, 6.1, 20.94], [2.19, 3.87, 21.0], [0.35, 1.2, 21.26], [5.88, 8.03, 21.39], [6.52, 6.02, 21.66], [2.42, 1.86, 21.66], [2.43, 6.02, 21.66], [6.52, 1.86, 21.67], [7.17, 3.87, 21.94], [4.49, 5.37, 22.07], [2.61, 8.05, 22.31], [4.44, 1.9, 22.33], [4.57, 0.03, 23.45], [0.59, 0.02, 23.5], [1.89, 5.44, 23.65], [1.59, 1.95, 23.7], [7.15, 6.1, 23.71], [6.75, 1.13, 23.68], [0.08, 4.19, 23.87], [4.01, 4.11, 24.04], [4.26, 6.01, 25.15], [6.07, 3.89, 25.11], [4.22, 1.44, 25.21], [1.76, 8.01, 25.57], [2.28, 5.92, 25.98], [6.26, 1.88, 25.59], [6.28, 5.93, 25.67], [2.18, 1.88, 25.85], [2.61, 3.89, 25.83], [0.1, 5.89, 26.36], [6.3, 7.87, 26.52], [-0.01, 1.58, 26.21], [0.26, 7.96, 27.23], [5.1, 0.61, 28.06], [2.49, 6.59, 28.07], [2.09, 1.65, 28.0], [6.71, 0.8, 51.74], [0.31, 1.33, 50.4], [7.68, 3.0, 49.01], [6.03, 2.19, 47.61], [6.85, 0.53, 46.22], [0.29, 1.36, 44.81], [7.67, 3.02, 43.41], [6.03, 2.19, 42.0], [6.85, 0.53, 40.6], [0.29, 1.36, 39.19], [7.67, 3.02, 37.8], [6.03, 2.19, 36.39], [6.85, 0.53, 34.99], [0.31, 1.31, 33.61], [7.71, 3.05, 32.31], [6.05, 2.4, 30.88], [7.28, 0.86, 29.69], [6.95, 0.36, 53.14], [6.04, 2.11, 51.92], [0.15, 5.79, 51.74], [1.95, 6.32, 50.4], [1.12, 7.99, 49.01], [7.67, 7.19, 47.61], [0.29, 5.52, 46.22], [1.93, 6.35, 44.81], [1.11, 8.02, 43.41], [7.67, 7.18, 42.0], [0.29, 5.52, 40.6], [1.93, 6.35, 39.19], [1.11, 8.02, 37.8], [7.67, 7.18, 36.39], [0.29, 5.52, 34.99], [1.98, 6.24, 33.59], [1.13, 7.9, 32.28], [7.63, 7.22, 30.87], [7.59, 5.12, 29.89], [0.39, 5.35, 53.14], [7.68, 7.1, 51.92], [3.43, 7.46, 51.74], [5.23, 7.99, 50.4], [4.4, 1.33, 49.01], [2.75, 0.53, 47.61], [3.57, 7.18, 46.22], [5.21, 8.02, 44.81], [4.39, 1.36, 43.41], [2.75, 0.53, 42.0], [3.57, 7.18, 40.6], [5.21, 8.02, 39.19], [4.39, 1.36, 37.8], [2.75, 0.53, 36.39], [3.57, 7.18, 34.99], [5.17, 8.09, 33.58], [4.35, 1.38, 32.11], [2.66, 0.42, 30.79], [3.46, 7.11, 29.26], [3.67, 7.01, 53.14], [2.76, 0.45, 51.92], [5.07, 4.13, 51.74], [6.87, 4.66, 50.4], [6.04, 6.33, 49.01], [4.39, 5.52, 47.61], [5.21, 3.86, 46.22], [6.85, 4.69, 44.81], [6.03, 6.35, 43.41], [4.39, 5.52, 42.0], [5.21, 3.86, 40.6], [6.85, 4.69, 39.19], [6.03, 6.35, 37.8], [4.39, 5.52, 36.39], [5.21, 3.86, 34.99], [6.83, 4.74, 33.6], [5.92, 6.4, 32.22], [4.45, 5.5, 30.64], [5.63, 4.06, 29.21], [5.31, 3.68, 53.14], [4.4, 5.44, 51.92], [1.79, 2.46, 51.74], [3.59, 2.99, 50.4], [2.76, 4.66, 49.01], [1.11, 3.86, 47.61], [1.93, 2.19, 46.22], [3.57, 3.02, 44.81], [2.75, 4.69, 43.41], [1.11, 3.86, 42.0], [1.93, 2.19, 40.6], [3.57, 3.02, 39.19], [2.75, 4.69, 37.8], [1.11, 3.86, 36.39], [1.93, 2.19, 34.99], [3.55, 3.03, 33.54], [2.78, 4.66, 32.06], [1.08, 3.78, 30.7], [1.37, 1.81, 29.43], [2.03, 2.02, 53.14], [1.12, 3.78, 51.92]], "largest_force_eV_per_A": 0.031}, "notes_on_the_results": {"warnings": ["BiInO₃'s bare levels, and so the dipole, are those of its partly filled plane, and may be far from a real surface's. So may the line-up, where the crystals hardly bond.", "Alone, the slab of Si has states deep in its gap, as a face that isn't fully reconstructed does. Its bare levels, the dipole and the work may therefore be far from a real surface's, and so may the line-up where the crystals hardly bond.", "The crystals have begun to react or mix, and the values include that. These atoms have lost at least half of their shortest bonds to their own crystal, and are bonded to the other: 1 Bi of BiInO₃ (from O to Si).", "Alone, the slab of Si has rearranged, moving an atom of Si by 1.2 Å. Its bare levels are that slab's, and the work is measured against it.", "The comparison with measurements had no search of the whole zone, and took every spin–orbit shift from r²SCAN, so it doesn't test how the edges of BiInO₃ are found here."]}, "run_times": ["structure search with the learned potential PET-MAD and D3 (195 atoms): 691 s on 16 vCPUs (AMD EPYC).", "r²SCAN+rVV10 potentials and edges of a bulk crystal in our DFT code, 2 runs (2 to 20 atoms): 5 to 10 s each on 16 vCPUs (AMD EPYC, Intel Xeon).", "HSE06 band edges of a bulk crystal in our DFT code (20 atoms): 13 s on 60 vCPUs (AMD EPYC).", "HSE06 band edges of a bulk crystal in our DFT code (2 atoms): 6 s on 16 vCPUs (Intel Xeon).", "r²SCAN+rVV10 relaxation of a slab in our DFT code, 7 runs (95 to 195 atoms): 87 to 747 s each on 16 vCPUs (AMD EPYC, Intel Xeon).", "r²SCAN+rVV10 single point of a slab in our DFT code, 7 runs (95 to 195 atoms): 103 to 741 s each on 16 vCPUs (AMD EPYC, Intel Xeon).", "HSE06 band edges of BiInO₃, at listed points and over the zone, in our DFT code (20 atoms): 39 s on 16 vCPUs (Intel Xeon).", "HSE06 band edges of BiInO₃ over the zone, without and with spin–orbit coupling, each started from r²SCAN, in our DFT code (20 atoms): 426 s on 16 vCPUs (Intel Xeon).", "HSE06 band edges of Si, at listed points and over the zone, in our DFT code (2 atoms): 7 s on 16 vCPUs (AMD EPYC)."]}